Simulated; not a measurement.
{"property": "nucleation of a metal on a surface: a small cluster, flat against heaped", "metal": "W", "atoms": 6, "substrate": "Si(111), with one CH₃ on each top Si atom", "series": ["W clusters on Si(111), with one CH₃ on each top Si atom, by the number of atoms", "Clusters of 6 atoms on Si(111), with one CH₃ on each top Si atom, by the metal", "Clusters of 6 W atoms, by the substrate"], "slab": "The slab was cut from the bulk crystal, with 3 bilayers and an H-capped back. The lowest bilayer and its H are held. Its cell has 99 atoms. A cluster on top may be only metastable, and bindings can't be compared between metals here.", "method": "Plane-wave PAW DFT, with a dipole correction, a 2×2 k-mesh and 0.03 eV of Gaussian smearing, from which the energies are extrapolated to none. r²SCAN+rVV10 (cutoff 510 eV) chose the structures. PBEsol (510 eV) and rev-vdW-DF2 (510 eV) relaxed those again wherever they give a value, with no wider search. All are on r²SCAN+rVV10's lattice. HSE06+D3(BJ) (510 eV) gives single points on r²SCAN+rVV10's structures. In the DFT code each final energy had a search for lower electronic states with collinear spins, which doesn't try every magnetic order. There is no spin–orbit, zero-point or thermal term, and no vibrations were calculated. The free atom is in each method's lowest state, which needn't be the real atom's.", "search": "The learned potentials PET-MAD-S v1.6.0 and PET-OMat-S v1.0.0 (with D3) and a third one relaxed 506 random, grown and altered starts, and any that split or came within 4.3 Å of its periodic image was dropped. r²SCAN+rVV10 at 450 eV on a 1×1 k-mesh shifted off Γ began to relax 16 of their low structures, and went on with 6, of which 3 had the full settings. A potential also chose some of the relaxations' steps, but every structure here ends on DFT's own forces (at most 0.06 eV/Å, or 0.08 in the other relaxed methods).", "definitions": "A cluster is heaped if an atom sits on top of others, or stands over 1.2 Å above one and clearly further from the slab, so an upright one counts. Any other is called flat, and can be tilted, puckered or even three-dimensional. Either may be a saddle. One under which a bond of the slab has parted counts apart, as reacted. Reactions, alloying and defects weren't searched for. But for their difference, the energies are of the lower of flat and heaped, and a positive binding is a gain.", "known_errors": "This method missed our own marks against measurements. In r²SCAN+rVV10, dimers' binding on metals had a median error of 47% (0.09 eV; always guessing the measured median gives 34%), too strong in 6 of 14, with the right sign in 10 of 11 changes over 0.1 eV. Lone atoms' binding, nearly all on metals, had a median error of 26% (0.53 eV; always guessing the measured median gives 15%), too strong in 21 of 26, with the right sign in 48 of 62 changes over 0.1 eV. Whether the flat cluster of six is the lower gave the observed wetting in 50 of 59 pairs, and wrongly said 'wets' in 9 and 'does not wet' in 0, while guessing that metals alone are wetted gets 50. No nitride, silica or passivated face was among these. A search of twice the effort from another seed, on 25 random pairs of this sort, ended over 0.1 eV lower for 8 of 129 structures and as much higher for 1 (by at most 1.2 eV, or 11% of that one's binding against free atoms). It found 6 forms that the first hadn't, and missed 3. With a denser mesh (and a metal one layer thicker) or a wider sheet, the binding per atom of 12 clusters of four against free atoms moved by at most 0.09 eV (2%). Heaped less flat moved by at most 0.11 eV (10% of its mean size), but for one case whose new search missed the lowest heap, by 2.0 eV.", "doubts": ["Some of these results are doubtful; see the notes after them."], "energies_eV": {"energy per atom over the bulk metal": {"PBEsol": 3.73, "rev-vdW-DF2": 3.63}, "binding per atom, against free atoms": {"PBEsol": 5.42, "rev-vdW-DF2": 5.11}, "binding against two clusters, of 4 and 2 atoms": {"PBEsol": 8.44, "rev-vdW-DF2": 7.78}, "binding against two clusters, of 3 and 3 atoms": {"PBEsol": 8.97, "rev-vdW-DF2": 8.08}}, "forms_not_found": {"flat": "Of the flat structures that r²SCAN+rVV10 followed, 4 became heaped."}, "reacted_over_the_lowest_intact_in_r²SCAN+rVV10_eV": 0.13, "structures_in_r²SCAN+rVV10": {"surface_cell_ang": [[11.53, 0.0], [-5.77, 9.99]], "heaped": {"shape": "three-dimensional", "raised_atoms": 3, "distances_between_neighbours_ang": [2.4, 2.4, 2.4, 2.41, 2.43, 2.43, 2.43, 2.43, 2.45, 2.8, 2.8, 2.81], "each_atom's_nearest_in_the_slab_ang": ["H 4.11", "H 4.15", "H 2.10, H 2.28, C 2.50", "H 2.10, H 2.29, C 2.51", "H 2.10, H 2.29, C 2.51", "H 4.10"], "heights_over_the_clean_slab's_highest_atom_but_H_ang": [4.39, 4.42, 2.19, 2.19, 2.19, 4.39], "largest_move_of_a_slab_atom_but_H_ang": 0.28, "bader_charge_e": 0.43, "atoms'_Hirshfeld_moments_muB": [0.4, 0.3, 0.2, 0.1, 0.2, 0.3], "moment_of_the_cell_muB": 1.7, "work_function_eV": 3.1, "binding_within_the_cluster_lifted_off_and_frozen_eV": 24.96, "binding_of_that_frozen_cluster_to_the_slab_eV": 1.72, "distance_to_its_periodic_image_ang": 9.1, "atoms_from_its_middle_ang": ["W -1.40 0.18 1.10", "W 0.84 1.09 1.12", "W 1.29 -0.56 -1.11", "W -0.14 1.38 -1.10", "W -1.13 -0.81 -1.10", "W 0.54 -1.29 1.09"], "nearest_slab_atoms_ang": ["H 1.15 -1.53 -2.96", "H -1.92 -0.23 -2.96", "H 0.76 1.77 -2.97", "H 2.49 -0.22 -3.01", "H -1.04 2.25 -3.01", "H -1.44 -2.03 -3.02", "C 2.17 -1.23 -3.34", "C -0.02 2.49 -3.34", "C -2.16 -1.26 -3.35", "H 2.90 -1.99 -3.08", "H 0.26 3.51 -3.07", "H -3.18 -1.53 -3.08"]}, "reacted": {"shape": "three-dimensional", "distances_between_neighbours_ang": [2.33, 2.37, 2.37, 2.37, 2.4, 2.42, 2.48, 2.55, 2.57, 2.81, 2.81, 2.88], "each_atom's_nearest_in_the_slab_ang": ["H 4.03", "H 3.54", "H 3.40", "H 2.10, H 2.20, H 2.40, C 2.51, C 2.70", "H 1.86, C 2.27", "H 1.95"], "heights_over_the_clean_slab's_highest_atom_but_H_ang": [4.14, 3.82, 3.67, 1.87, 1.7, 3.71], "slab_bonds_parted": {"C–H": 1}, "largest_move_of_a_slab_atom_but_H_ang": 0.31, "bader_charge_e": 1.08, "atoms'_Hirshfeld_moments_muB": [-0.3, 0.3, -0.2, -0.2, 0.3, 0.0], "moment_of_the_cell_muB": 0.0, "highest_filled_and_lowest_empty_level_on_the_mesh_from_the_vacuum_eV": [-3.75, -3.23], "distance_to_its_periodic_image_ang": 8.0, "atoms_from_its_middle_ang": ["W -1.51 0.01 0.99", "W 1.25 0.42 0.67", "W -0.47 2.04 0.52", "W -0.76 0.27 -1.28", "W 1.27 -1.03 -1.45", "W 0.22 -1.72 0.56"], "nearest_slab_atoms_ang": ["H 0.67 -2.74 -1.04", "H -1.16 -0.69 -3.11", "H -0.76 1.81 -2.86", "C -0.22 -1.33 -3.13", "H 2.73 -2.08 -3.01", "H -2.45 1.05 -2.80", "H 3.30 -0.36 -2.82", "C -1.83 1.89 -3.16", "H 1.49 1.35 -2.74", "H -0.65 -2.31 -2.95", "C 3.57 -1.37 -3.17", "H 1.52 -3.87 -2.70", "H -2.21 2.80 -2.68", "H -3.08 -1.72 -2.64"]}}, "states_in_HSE06+D3(BJ)": {"heaped": {"moment_of_the_cell_muB": 2.0, "work_function_eV": 3.06}, "clean slab": {"band_edges_from_the_vacuum_on_a_3x3_mesh_through_Gamma_eV": [-4.23, -2.56]}}, "lone_adatom": {"in_r²SCAN+rVV10": {"each_atom's_nearest_in_the_slab_ang": ["H 2.79, H 2.85, H 2.93"], "heights_over_the_clean_slab's_highest_atom_but_H_ang": [2.78], "largest_move_of_a_slab_atom_but_H_ang": 0.02, "bader_charge_e": 0.05, "atoms'_Hirshfeld_moments_muB": [5.7], "moment_of_the_cell_muB": 6.0, "highest_filled_and_lowest_empty_level_on_the_mesh_from_the_vacuum_eV": [-4.2, -2.97]}}, "free_atom's_unpaired_electrons": {"r²SCAN+rVV10": 6.0, "PBEsol": 6.0, "rev-vdW-DF2": 6.0, "HSE06+D3(BJ)": 6.0}, "bulk_metal_cohesive_energy_eV": {"r²SCAN+rVV10": 8.35, "PBEsol": 9.14, "rev-vdW-DF2": 8.73}, "clean_slab_in_r²SCAN+rVV10": {"band_edges_from_the_vacuum_on_a_3x3_mesh_through_Gamma_eV": [-3.96, -2.72]}, "other_runs": "Those of the lone adatom, the clean slab and the other references are in this pair's record of two atoms, and each smaller cluster's in its own.", "notes_on_the_results": {"doubts": ["With 1, 3 and 4 W a reacted structure lies lower in r²SCAN+rVV10, so the intact ones that the energies use are only metastable.", "The program questioned the state or energy of the heaped cluster in HSE06+D3(BJ) (gap_may_close)."]}, "run_times": ["relaxations with a learned potential, and not DFT, 4 runs (105 atoms): 2 to 29 s each on one shared H100.", "search for a cluster's structures on the learned potential PET-MAD-S v1.6.0 (105 atoms): 1,679 s on 8 vCPUs (AMD EPYC).", "search for a cluster's structures on the learned potential PET-OMat-S v1.0.0 (105 atoms): 1,796 s on 8 vCPUs (AMD EPYC).", "r²SCAN+rVV10 points of a first look at a cluster (first steps chosen on PET-MAD-S v1.6.0, corrected to them), in the DFT code, 3 runs (105 atoms): 298 to 416 s each on 8 vCPUs (AMD EPYC).", "r²SCAN+rVV10 points of a first look at a cluster (first steps chosen on PET-OMat-S v1.0.0, corrected to them), in the DFT code, 7 runs (105 atoms): 285 to 545 s each on 8 vCPUs (AMD EPYC).", "r²SCAN+rVV10 points of a first look at a cluster, in the DFT code, 6 runs (105 atoms): 199 to 711 s each on 8 vCPUs (AMD EPYC).", "r²SCAN+rVV10 points that relax a cluster (first steps chosen on PET-MAD-S v1.6.0, corrected to them), in the DFT code, 2 runs (105 atoms): 382 to 1,094 s each on 8 vCPUs (AMD EPYC).", "r²SCAN+rVV10 points that relax a cluster, in the DFT code, 3 runs (105 atoms): 22 to 301 s each on 8 vCPUs (AMD EPYC).", "r²SCAN+rVV10 points that relax a cluster (first steps chosen on PET-OMat-S v1.0.0, corrected to them), in the DFT code (105 atoms): 259 s on 8 vCPUs (AMD EPYC).", "r²SCAN+rVV10 points that relax a cluster, with the search for lower states (first steps chosen on PET-MAD-S v1.6.0, corrected to them), in the DFT code (105 atoms): 1,010 s on 16 vCPUs (AMD EPYC).", "r²SCAN+rVV10 points that relax a cluster, with the search for lower states, in the DFT code (105 atoms): 1,554 s on 16 vCPUs (AMD EPYC).", "r²SCAN+rVV10 points that relax a cluster, with the search for lower states (first steps chosen on PET-OMat-S v1.0.0, corrected to them), in the DFT code (105 atoms): 585 s on 16 vCPUs (AMD EPYC).", "PBEsol points that relax a cluster, with the search for lower states (first steps chosen on PET-MAD-S v1.6.0, corrected to them), in the DFT code (105 atoms): 636 s on 16 vCPUs (AMD EPYC).", "rev-vdW-DF2 points that relax a cluster, with the search for lower states (first steps chosen on PET-MAD-S v1.6.0, corrected to them), in the DFT code (105 atoms): 553 s on 16 vCPUs (AMD EPYC).", "HSE06+D3(BJ) single point of a cluster on its slab, with the search for lower states, in the DFT code (105 atoms): 143 s on one H200.", "r²SCAN+rVV10 single points of a cluster lifted off its slab, with the search for lower states, in the DFT code (6 atoms): 198 s on 8 vCPUs (AMD EPYC)."]}